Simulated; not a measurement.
{"formula": "Y4Ru3Au", "space_group": "P4/mmm", "property": "Bader charges", "method": {"name": "r²SCAN, with Bader's analysis of the density", "program": "our DFT code", "known_error": "In our tests on over 100 crystals, our DFT code's and VASP's mean charges of an element differed by 0.01 e in the median, and by about 0.3 e at most, in perchlorates, where our DFT code's match a calculation with all the electrons."}, "notes": ["A Bader charge is not an oxidation state: in a salt it's usually smaller, and in an alloy it also counts how the atoms share the space.", "Our own script averages the atoms' charges, and gives any maximum of the density on a bond between two like atoms of a non-metal or metalloid to those atoms.", "Electrons between the atoms, as in an electride, count as an atom's unless the density has a maximum there.", "The values leave out spin–orbit coupling."], "values": {"mean_charges_e": {"Y": 1.55, "Ru": -1.6, "Au": -1.42}, "mean_basin_volumes_Å3": {"Y": 14.6, "Ru": 25.5, "Au": 28.0}}, "structure": {"cell": {"a": 3.438, "c": 13.788}, "sites": [["Y", "2g", 0, 0, 0.1209], ["Y", "2g", 0, 0, 0.3621], ["Ru", "1c", 0.5, 0.5, 0], ["Ru", "2h", 0.5, 0.5, 0.248], ["Au", "1d", 0.5, 0.5, 0.5]], "relaxed_in": "r²SCAN", "starting_structure": "a guess, made by putting other elements into another crystal's structure, and relaxing or resizing it with learned potentials"}, "ground_state": {"method": "r²SCAN", "program": "our DFT code", "energy_above_hull_meV_per_atom": 5, "magnetic_order": "none"}, "run_times": {"this_property": ["Our DFT code, r²SCAN single point with Bader charges (8 atoms, 588 k-points): 21 s on 4 vCPUs (AMD EPYC)."]}}